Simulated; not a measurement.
{"formula": "YPtSi2", "space_group": "Immm", "property": "Bader charges", "method": {"name": "r²SCAN, with Bader's analysis of the density", "program": "our DFT code", "known_error": "In our tests on over 100 crystals, our DFT code's and VASP's mean charges of an element differed by 0.01 e in the median, and by about 0.3 e at most, in perchlorates, where our DFT code's match a calculation with all the electrons."}, "notes": ["Sites are numbered by element in the order of the structure's list, and are given only where an element's atoms differ by 0.05 e or more.", "A Bader charge is not an oxidation state: in a salt it's usually smaller, and in an alloy it also counts how the atoms share the space.", "Our own script averages the atoms' charges, and gives any maximum of the density on a bond between two like atoms of a non-metal or metalloid to those atoms.", "Electrons between the atoms, as in an electride, count as an atom's unless the density has a maximum there.", "The values leave out spin–orbit coupling."], "values": {"mean_charges_e": {"Y": 1.73, "Pt": -2.01, "Si": 0.14}, "charges_of_unlike_sites_e": {"Y1": 1.79, "Y2": 1.68, "Si1": 0.14, "Si2": -0.47, "Si3": 0.44}, "mean_basin_volumes_Å3": {"Y": 14.8, "Pt": 24.4, "Si": 16.4}}, "structure": {"cell": {"a": 4.235, "b": 8.465, "c": 16.048}, "sites": [["Y", "4g", 0, 0.2413, 0], ["Y", "4i", 0, 0, 0.2007], ["Pt", "8l", 0, 0.2456, 0.3514], ["Si", "4i", 0, 0, 0.4283], ["Si", "4j", 0.5, 0, 0.0724], ["Si", "8l", 0, 0.3507, 0.2016]], "relaxed_in": "r²SCAN", "starting_structure": "a guess, made by putting other elements into another crystal's structure, and relaxing or resizing it with learned potentials"}, "ground_state": {"method": "r²SCAN", "program": "our DFT code", "energy_above_hull_meV_per_atom": 2, "magnetic_order": "none"}, "run_times": {"this_property": ["Our DFT code, r²SCAN single point with Bader charges (16 atoms, 288 k-points): 15 s on 16 vCPUs (AMD EPYC)."]}}